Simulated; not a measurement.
{"material": "R-3m Ba₂NF(10-14) on Pnma Nd₂S₃(100)", "family": "junctions of semiconductors and insulators", "design": {"substrate": "Nd2S3", "film": "Ba2NF", "fit": 1}, "method": "One abrupt interface between two stoichiometric slabs in vacuum, at 0 K, with the film strained to the substrate. Indices are on the axes of each space group's standard setting. Each crystal was relaxed beforehand in r²SCAN+rVV10 in VASP. The learned potential PET-MAD ranked its faces and endings, and with D3 chose the arrangement, and but for magnetic metals and some other magnets set the film's thinning and inner displacements and each slab's far face, which DFT holds as they are. r²SCAN+rVV10 in our DFT code (PAW, 480 eV, dipole correction) relaxed up to 6 Å on each side of the interface, and the same atoms of each slab alone, for up to three pairs of endings. The values are those of the pair with the highest work of separation less the cost of its two cuts, which is the potential's less what the bare slabs gain in DFT. Band edges are those of the unstrained bulk crystals in HSE06, plus any spin–orbit shift from r²SCAN in VASP, lined up by the atoms' potentials in each slab's middle, and followed to the interface along any field there.", "check_against_measurements": {"summary": "The valence offsets were compared with published measurements on 103 pairs, whatever face was measured, and the conduction offsets on 40, many of them derived from measured gaps. They were 0.91 and 0.93 eV off (root mean square). Half of the valence offsets were within 0.38 eV, but 19 missed by over 1 eV, and the worst by 3.9 eV. Sorted afterwards, those with a face that is said to be made neutral by a partly filled plane, or with a warning of a field, did no better than predicting no change, and those with a gap of over 6 eV were about 1.2 eV off. The work and the dipole are unchecked. About a fifth of the library was added after this comparison: most of its magnets, ordered alloys and semimetals, every crystal of over 24 atoms, and those with Pr, Nd or a noble gas.", "properties": {"valence offset": {"bar": "missed, with a mean error in a change of 0.92 eV, against a bar of 0.35 and 1.76 for predicting no change", "least_change_taken_as_resolved": "0.95 eV"}, "conduction offset": {"bar": "missed, with a mean error in a change of 0.70 eV, against a bar of 0.35 and 1.42 for predicting no change", "least_change_taken_as_resolved": "0.95 eV"}}}, "known_limit": "Our DFT code often warns that a k-mesh, which is shifted off Γ, lacks the crystal's symmetry. For 107 bulk crystals with that warning, the HSE06 gaps were within 0.1 eV of VASP's. Its effect on the slabs is untested.", "warnings": ["The 4f electrons of Nd are held in the core, as for a trivalent atom, by pslibrary's PAW files with an added f projector that was set by agreement with VASP.", "In real Nd₂S₃, 4f levels can lie inside this gap, which may then be narrower, and neither code has them.", "Nothing tests how far the two crystals would react in time, or whether this interface could be grown. Other faces, endings or oxygen contents can give very different values."], "caution": "Some of these results are doubtful; see the notes after them.", "substrate": {"formula": "Nd2S3", "space_group": "Pnma", "lattice_lengths_A": [7.478, 4.044, 15.62], "face": "(100)", "cells_in_the_ending": 1, "outer_planes_before_relaxing": "S, NdS₂ at 1.0 Å, Nd₂ at 1.8 Å, NdS₂ at 2.6 Å (the cut goes through a plane of S₂, and leaves it partly filled, with S)", "on_the_relaxed_bare_face": "each element's outermost atom lies at a depth of 0.0 Å for S and 1.0 Å for Nd", "hse06_gap_eV": 1.43, "r2scan_rvv10_gap_without_spin_orbit_coupling_eV": 1.03, "spin_orbit_coupling_included": true, "bare_ionisation_energy_eV": 6.56, "bare_electron_affinity_eV": 5.13}, "film": {"formula": "Ba2NF", "space_group": "R-3m", "lattice_lengths_A": [3.977, 3.977, 19.709], "face": "(10-14)", "cells_in_the_ending": 1, "outer_planes_before_relaxing": "Ba₂NF, Ba₂NF at 2.9 Å", "on_the_relaxed_bare_face": "each element's outermost atom lies at a depth of 0.0 Å for Ba, 0.2 Å for F and 0.4 Å for N", "note": "The lattice lengths are the unstrained crystal's, and the bare levels the strained film's.", "hse06_gap_eV": 1.84, "r2scan_rvv10_gap_without_spin_orbit_coupling_eV": 1.1, "spin_orbit_coupling_included": true, "bare_ionisation_energy_eV": 2.94, "bare_electron_affinity_eV": 1.1}, "fit": "2 cells of Ba₂NF(10-14) on 1 of Nd₂S₃(100), with [1-210] along [010], in 63.2 Å² and 124 atoms; the film is strained by +1.7% and −2.6% in the plane and +0.2% along its normal", "values": {"valence_offset_eV": 0.97, "conduction_offset_eV": 1.38, "work_of_separation_J_per_m2": 1.12, "shortest_distance_across_A": 2.23, "interface_dipole_eV": -2.65, "alignment": "staggered (type II), with the lower conduction edge in Nd₂S₃ and the higher valence edge in Ba₂NF"}, "standard_errors": {"valence_offset_eV": 0.2, "conduction_offset_eV": 0.2, "interface_dipole_eV": 0.2}, "definitions": {"valence_offset_eV": "The film's valence edge less the substrate's.", "conduction_offset_eV": "The film's conduction edge less the substrate's.", "work_of_separation_J_per_m2": "The energy to part the interface into two relaxed slabs, with the film still strained.", "shortest_distance_across_A": "The shortest distance between an atom of the substrate and one of the film.", "interface_dipole_eV": "How far joining raises the film's levels against the substrate's, from where a common vacuum level puts them.", "standard_errors": "Rough allowances for tied endings, a field in a slab, charge in r²SCAN's bands or a semimetal's gap on the k-mesh. They aren't statistical, and leave out the method's own error."}, "search": ["the learned potential PET-MAD, with D3's dispersion, relaxed 32 placings, and has a work of separation of 1.20 J/m² for this one", "Nd₂S₃ ends, before relaxing and in one cell of its face, in S, NdS₂ at 1.0 Å, Nd₂ at 1.8 Å, NdS₂ at 2.6 Å (the cut goes through a plane of S₂, and leaves it partly filled, with S)", "Ba₂NF ends, before relaxing and in one cell of its face, in Ba₂NF, Ba₂NF at 2.9 Å", "the potential has no spin, and was given La in place of Nd"], "other_endings": [], "bonding": "shortest distance across 2.23 Å (N–Nd, the film's atom first); contacts within 1.17 times their covalent radii and 0.7 Å of both atoms' shortest: N–Nd 1.6 per nm² at 2.23 Å, Ba–S 11.1 per nm² at 3.01–3.61 Å, Ba–Nd 1.6 per nm² at 4.05 Å", "structure": {"cell_A": [[4.044, 0.0, 0.0], [0.0, 15.62, 0.0], [0.0, 0.0, 60.48]], "symbols": "S S Nd S Nd Nd S Nd S S S S Nd S Nd Nd S Nd S S S S Nd S Nd Nd S Nd S S S S Nd S Nd Nd S Nd S S S S Nd S Nd Nd S Nd S S S S Nd S Nd Nd S Nd S S Ba N F Ba Ba N F Ba Ba N F Ba Ba N F Ba Ba N F Ba Ba N F Ba Ba N F Ba Ba N F Ba Ba N F Ba Ba N F Ba Ba N F Ba Ba N F Ba Ba N F Ba Ba N F Ba Ba N F Ba Ba N F Ba", "substrate_atoms": 60, "positions_from_the_learned_potential_A": [[1.01, 9.93, 7.91], [3.03, 14.54, 8.42], [1.01, 12.52, 8.92], [1.01, 3.23, 8.77], [3.03, 8.68, 9.42], [1.01, 0.67, 9.73], [3.03, 11.31, 10.54], [3.03, 4.41, 10.3], [1.01, 6.68, 10.06], [3.03, 1.63, 11.49], [1.01, 13.93, 11.62], [3.03, 8.78, 12.44], [1.01, 10.99, 12.68], [1.01, 4.42, 12.63], [3.03, 14.93, 13.34], [1.01, 7.12, 13.62], [3.03, 12.2, 14.29], [3.03, 3.19, 14.3], [1.01, 1.05, 14.43], [3.03, 6.1, 15.31], [1.01, 9.52, 15.45], [3.03, 14.57, 16.32], [1.01, 12.43, 16.46], [1.01, 3.42, 16.47], [3.03, 8.5, 17.14], [1.01, 0.69, 17.36], [3.03, 11.23, 18.03], [3.03, 4.62, 18.04], [1.01, 6.76, 18.17], [3.03, 1.71, 19.05], [1.01, 13.91, 19.19], [3.03, 8.86, 20.06], [1.01, 11.0, 20.2], [1.01, 4.39, 20.21], [3.03, 14.93, 20.88], [1.01, 7.12, 21.1], [3.03, 12.2, 21.76], [3.03, 3.19, 21.78], [1.01, 1.05, 21.91], [3.03, 6.1, 22.79], [1.01, 9.52, 22.92], [3.03, 14.57, 23.8], [1.01, 12.43, 23.94], [1.01, 3.42, 23.95], [3.03, 8.5, 24.62], [1.01, 0.71, 24.81], [3.02, 11.17, 25.68], [3.04, 4.53, 25.68], [1.01, 6.82, 25.84], [3.04, 1.69, 26.58], [1.01, 13.92, 26.69], [3.04, 9.09, 28.4], [0.98, 11.27, 27.9], [1.06, 4.31, 27.96], [3.04, 15.03, 28.32], [1.05, 7.01, 28.7], [2.96, 12.47, 29.63], [3.1, 3.14, 29.83], [1.04, 0.9, 29.73], [3.11, 6.18, 30.51], [3.3, 10.49, 52.57], [1.29, 8.85, 52.22], [1.3, 4.81, 52.41], [3.3, 6.91, 52.35], [1.27, 8.65, 49.68], [3.3, 6.77, 49.71], [3.3, 10.74, 49.76], [1.28, 4.98, 49.58], [3.3, 6.74, 46.82], [1.28, 4.96, 46.8], [1.28, 8.86, 46.79], [3.31, 10.97, 46.75], [1.28, 4.82, 43.99], [3.3, 10.85, 43.97], [3.3, 6.94, 43.96], [1.28, 9.05, 43.92], [3.3, 10.71, 41.16], [1.28, 8.93, 41.14], [1.28, 5.02, 41.14], [3.31, 7.13, 41.09], [1.28, 8.79, 38.34], [3.3, 7.0, 38.32], [3.3, 10.91, 38.31], [1.28, 5.2, 38.27], [3.49, 7.11, 35.38], [1.12, 4.92, 35.45], [1.33, 9.07, 35.78], [3.19, 3.32, 35.53], [1.16, 5.02, 32.66], [0.07, 10.75, 32.72], [1.7, 7.42, 33.44], [2.21, 9.45, 31.81], [3.3, 2.68, 52.57], [1.29, 1.04, 52.22], [1.3, 12.62, 52.41], [3.3, 14.72, 52.35], [1.27, 0.84, 49.68], [3.3, 14.58, 49.71], [3.3, 2.93, 49.76], [1.28, 12.79, 49.58], [3.3, 14.55, 46.82], [1.28, 12.77, 46.8], [1.28, 1.05, 46.79], [3.31, 3.16, 46.75], [1.28, 12.63, 43.99], [3.3, 3.04, 43.97], [3.3, 14.75, 43.96], [1.28, 1.24, 43.92], [3.3, 2.9, 41.16], [1.28, 1.12, 41.14], [1.28, 12.83, 41.14], [3.31, 14.94, 41.09], [1.28, 0.98, 38.34], [3.3, 14.81, 38.32], [3.3, 3.1, 38.31], [1.28, 13.01, 38.27], [3.24, 14.64, 35.54], [1.19, 12.99, 35.55], [1.17, 1.27, 35.42], [3.46, 11.01, 35.19], [1.01, 12.94, 32.26], [3.13, 3.02, 32.08], [3.19, 14.95, 32.81], [1.15, 1.24, 32.71]], "relaxed_positions_A": [[1.01, 9.93, 7.91], [3.03, 14.54, 8.42], [1.01, 12.52, 8.92], [1.01, 3.23, 8.77], [3.03, 8.68, 9.42], [1.01, 0.67, 9.73], [3.03, 11.31, 10.54], [3.03, 4.41, 10.3], [1.01, 6.68, 10.06], [3.03, 1.63, 11.49], [1.01, 13.93, 11.62], [3.03, 8.78, 12.44], [1.01, 10.99, 12.68], [1.01, 4.42, 12.63], [3.03, 14.93, 13.34], [1.01, 7.12, 13.62], [3.03, 12.2, 14.29], [3.03, 3.19, 14.3], [1.01, 1.05, 14.43], [3.03, 6.1, 15.31], [1.01, 9.52, 15.45], [3.03, 14.57, 16.32], [1.01, 12.43, 16.46], [1.01, 3.42, 16.47], [3.03, 8.5, 17.14], [1.01, 0.69, 17.36], [3.03, 11.23, 18.03], [3.03, 4.62, 18.04], [1.01, 6.76, 18.17], [3.03, 1.71, 19.05], [1.01, 13.91, 19.19], [3.03, 8.86, 20.06], [1.01, 11.0, 20.2], [1.01, 4.39, 20.21], [3.03, 14.93, 20.88], [1.01, 7.12, 21.1], [3.03, 12.2, 21.76], [3.03, 3.19, 21.78], [1.01, 1.05, 21.91], [3.03, 6.1, 22.79], [1.01, 9.52, 22.92], [3.03, 14.57, 23.8], [1.01, 12.43, 23.94], [1.01, 3.42, 23.95], [3.03, 8.5, 24.62], [1.01, 0.71, 24.76], [3.02, 11.18, 25.59], [3.04, 4.52, 25.63], [1.01, 6.82, 25.75], [3.04, 1.69, 26.46], [1.01, 13.93, 26.59], [3.03, 9.11, 28.23], [0.97, 11.29, 27.8], [1.05, 4.32, 27.84], [3.04, 15.03, 28.19], [1.04, 7.03, 28.57], [2.97, 12.49, 29.44], [3.09, 3.13, 29.63], [1.03, 0.92, 29.51], [3.09, 6.18, 30.31], [3.32, 10.56, 52.37], [1.31, 8.91, 52.02], [1.32, 4.88, 52.21], [3.32, 6.97, 52.15], [1.3, 8.72, 49.48], [3.33, 6.84, 49.51], [3.33, 10.8, 49.56], [1.3, 5.05, 49.38], [3.33, 6.81, 46.62], [1.31, 5.03, 46.6], [1.31, 8.93, 46.59], [3.33, 11.04, 46.55], [1.31, 4.89, 43.79], [3.33, 10.92, 43.77], [3.33, 7.01, 43.76], [1.31, 9.12, 43.72], [3.33, 10.78, 40.96], [1.31, 8.99, 40.95], [1.31, 5.08, 40.94], [3.33, 7.19, 40.89], [1.31, 8.85, 38.14], [3.33, 7.07, 38.12], [3.33, 10.97, 38.11], [1.31, 5.27, 38.07], [3.56, 7.12, 35.16], [1.12, 4.87, 35.23], [1.4, 9.08, 35.56], [3.18, 3.26, 35.4], [1.16, 4.98, 32.51], [-0.02, 10.74, 32.56], [1.68, 7.39, 33.29], [2.17, 9.39, 31.66], [3.32, 2.75, 52.37], [1.31, 1.1, 52.02], [1.32, 12.69, 52.21], [3.32, 14.78, 52.15], [1.3, 0.91, 49.48], [3.33, 14.65, 49.51], [3.33, 2.99, 49.56], [1.3, 12.86, 49.38], [3.33, 14.62, 46.62], [1.31, 12.84, 46.6], [1.31, 1.12, 46.59], [3.33, 3.23, 46.55], [1.31, 12.7, 43.79], [3.33, 3.11, 43.77], [3.33, 14.82, 43.76], [1.31, 1.31, 43.72], [3.33, 2.96, 40.96], [1.31, 1.18, 40.95], [1.31, 12.89, 40.94], [3.33, 15.0, 40.89], [1.31, 1.04, 38.14], [3.33, 14.88, 38.12], [3.33, 3.16, 38.11], [1.31, 13.08, 38.07], [3.25, 14.67, 35.32], [1.24, 12.99, 35.31], [1.17, 1.22, 35.2], [3.46, 11.02, 35.06], [1.03, 12.9, 32.13], [3.13, 2.99, 31.86], [3.21, 14.93, 32.61], [1.14, 1.25, 32.5]], "largest_force_eV_per_A": 0.024}, "notes_on_the_results": {"warnings": ["Nd₂S₃'s bare levels, and so the dipole, are those of its partly filled plane, and may be far from a real surface's. So may the line-up, where the crystals hardly bond.", "Alone, the slab of Ba₂NF carries a field, by which its bare levels were moved 0.36 eV.", "In r²SCAN's narrower gaps the two crystals' bands overlap, so charge that passes between them may make the offsets too small.", "The joined cell has rearranged, moving an atom of F in Ba₂NF by 2.5 Å, and another search could end elsewhere."]}, "run_times": ["structure search with the learned potential PET-MAD and D3 (124 atoms): 218 s on 16 vCPUs (Intel Xeon).", "r²SCAN+rVV10 potentials and edges of a bulk crystal in our DFT code, 2 runs (4 to 20 atoms): 5 to 6 s each on 16 vCPUs (AMD EPYC).", "HSE06 band edges of a bulk crystal in our DFT code (20 atoms): 16 s on 60 vCPUs (AMD EPYC).", "HSE06 band edges of a bulk crystal in our DFT code (4 atoms): 5 s on 16 vCPUs (AMD EPYC).", "r²SCAN+rVV10 relaxation of a slab in our DFT code, 3 runs (60 to 124 atoms): 71 to 729 s each on 16 vCPUs (AMD EPYC, Intel Xeon).", "r²SCAN+rVV10 single point of a slab in our DFT code, 3 runs (60 to 124 atoms): 45 to 237 s each on 16 vCPUs (Intel Xeon)."]}